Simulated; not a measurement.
{"formula": "Ac3PdO6", "space_group": "P-1", "property": "magnetic ground state among collinear orders", "method": {"name": "r²SCAN", "program": "dft", "known_error": "On insulators without a U in our tests, it told rightly whether a magnet has a net moment or is an antiferromagnet in 124 of 135, missed measured ordered moments by 0.4 μB on average, and gave an order to 9 of 22 that really have none."}, "notes": ["The moments are spins alone, and a site's is that within a sphere whose radius is about 0.4 of its atom's shortest bond.", "A label such as O2 counts that element's sites, in the structure's order.", "The values with spin–orbit coupling rest on a further run, with no atom moved and the spins started along c. All the others leave it out."], "caution": "Some of these results are doubtful; see the notes after them.", "structure": {"cell": {"a": 4.166, "b": 5.843, "c": 7.124, "alpha": 89.68, "beta": 76.06, "gamma": 89.78}, "sites": [["Pd", "1a", 0, 0, 0], ["Ac", "1b", 0, 0, 0.5], ["Ac", "2i", 0.3838, 0.4914, 0.7797], ["O", "2i", 0.1328, 0.7538, 0.167], ["O", "2i", 0.1325, 0.2425, 0.1552], ["O", "2i", 0.5001, 0.2544, 0.4969]], "relaxed_in": "r²SCAN", "starting_structure": "a guess, made by putting other elements into another crystal's structure, and relaxing or resizing it with learned potentials"}, "values": {"magnetic_order": "antiferromagnetic", "kind_of_order_is_decided_in_this_method": false, "net_moment_μB_per_formula_unit": 0.0, "site_moments_μB": {"Pd": [0.4, -0.4], "O2": [0.17, -0.17], "O1": [0.04, -0.04]}, "with_spin_orbit": {"sizes_of_spin_moments_μB": {"Pd": 0.39, "O": {"from": 0.0, "to": 0.17}}}, "without_it_on_the_same_k_points": {"sizes_of_spin_moments_μB": {"Pd": 0.4, "O": {"from": 0.0, "to": 0.17}}}, "list_of_orders": [{"order": "the ground state's order (spins opposed in none of the Pd–Pd pairs at 4.16 Å, none at 5.85 Å, all at 7.12 Å and none at 7.16 Å)", "energy_meV_per_magnetic_atom": -0.6}, {"order": "parallel spins", "energy_meV_per_magnetic_atom": 0}, {"order": "spins opposed in all of the Pd–Pd pairs at 4.16 Å, none at 5.85 Å, all at 7.12 Å and all at 7.16 Å", "energy_meV_per_magnetic_atom": 2.3}, {"order": "spins opposed in all of the Pd–Pd pairs at 4.16 Å, all at 5.85 Å, none at 7.12 Å and none at 7.16 Å", "energy_meV_per_magnetic_atom": 3.0}]}, "ground_state": {"method": "r²SCAN", "program": "dft", "energy_above_hull_meV_per_atom": 27}, "notes_on_the_results": {"notes": ["By their coarse meshes of k-points, the list's energies can be several meV off.", "The magnetic order is undecided, since the lowest states are too close to rank with confidence. One of them has a net moment of 1.0 μB per formula unit, and the values are for another. Spins are parallel out to 5.84 Å, and opposed in all of the Pd–Pd pairs at 7.12 Å and in none at 7.16 Å. The spins form alternating (001) layers, 6.9 Å apart.", "This is the lowest state found from nine collinear starts. The list's distances and energies, per Pd, are from rougher runs with fewer k-points, on the structure relaxed from parallel spins. With the two compared states relaxed and with the full k-points, this state lies 0.7 meV per Pd below parallel spins. The list leaves out further states, from +3.3 up.", "Without a U, the gap in r²SCAN of a compound with moments on an open d shell can be several times too narrow."]}}